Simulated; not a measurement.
{"material": "P-42₁c Pd₄S(110) on P-3m1 CaMg₂Bi₂(10-11)", "family": "metals on semiconductors and insulators", "design": {"substrate": "CaMg2Bi2", "film": "Pd4S", "fit": 1}, "method": "One abrupt interface between two stoichiometric slabs in vacuum, at 0 K, with the film strained to the substrate. Indices are on the axes of each space group's standard setting. Each crystal was relaxed beforehand in r²SCAN+rVV10 in VASP. The learned potential PET-MAD ranked its faces and endings, and with D3 chose the arrangement, and but for magnetic metals and some other magnets set the film's thinning and inner displacements and each slab's far face, which DFT holds as they are. r²SCAN+rVV10 in our DFT code (PAW, 480 eV, dipole correction) relaxed up to 6 Å on each side of the interface, and the same atoms of each slab alone, for up to three pairs of endings. The values are those of the pair with the highest work of separation less the cost of its two cuts, which is the potential's less what the bare slabs gain in DFT. Band edges are those of the unstrained bulk crystals in HSE06, plus any spin–orbit shift, lined up by the atoms' potentials in each slab's middle, and followed to the interface along any field there. The spin–orbit shifts of CaMg₂Bi₂ are HSE06's own, on that build. They're how far the whole zone's edges move, against the mean potential, when the coupling is turned on.", "check_against_measurements": {"summary": "The barriers were compared with published measurements on 249 pairs, whatever face was measured and with a pair's two barriers related by its measured gap, and were 0.45 eV off for electrons and 0.53 for holes (root mean square), with the largest misses on wide gaps. Their differences between two substrates under one metal beat predicting none, though for electrons only narrowly without the gaps of over 5 eV, but those between two metals on one substrate didn't: they were 0.44 eV off against 0.38, though 70% of those measured at 0.2 eV or more had the right sign. The works were compared with those of 62 pairs, mostly from liquid drops on ceramics or glass and then raised by 28% (the median by which the solid metals' calculated surface energies exceed their liquids' measured surface tensions), and were 0.76 J/m² too high on average, most of all on nitrides, SiC and diamond, and their differences were worse than predicting none (1.04 against 0.54 J/m²). The dipole is unchecked. Where two metals' barriers were calculated to differ by 0.65 eV or more, the measured difference was typically a third of that, so a ranking of metals is the calculation's, and may not hold in real contacts. The 25 electron barriers that were calculated at 0.6 eV or less, with 1.5 eV or more for holes, were 0.5 eV too low on average. About a fifth of the library was added after this comparison: most of its magnets, ordered alloys and semimetals, every crystal of over 24 atoms, and those with Pr, Nd or a noble gas. Eleven electron barriers with those metals, seven of them Cr's, were then 0.77 eV off, or 0.43 without Cr on BN, which was 2.2 eV too low. Three more were stopped unfinished.", "properties": {"electron barrier": {"bar": "missed, with an error in a change of substrate of 0.63 eV, against a bar of 0.40 and 1.31 for predicting no change", "least_change_taken_as_resolved": "0.65 eV"}, "hole barrier": {"bar": "missed, with an error in a change of substrate of 0.80 eV, against a bar of 0.40 and 1.71 for predicting no change", "least_change_taken_as_resolved": "0.8 eV"}}, "failed": {"a barrier's change between two metals on one substrate": "an error of 0.44 eV, against a bar of 0.40 and 0.38 for predicting no change", "work of separation": "an error in a change of 1.04 J/m², against a bar of 0.45 and 0.54 for predicting no change"}}, "known_limit": "Against measurements of liquid metals on crystals with a gap, this method's works of separation did worse than predicting no change. They are those of ideal, clean faces, and can be many times the measured ones, above all on diamond, SiC and nitrides.", "warnings": ["Nothing tests how far the two crystals would react in time, or whether this interface could be grown. Other faces, endings or oxygen contents can give very different values."], "caution": "Some of these results are doubtful; see the notes after them.", "substrate": {"formula": "CaMg2Bi2", "space_group": "P-3m1", "lattice_lengths_A": [4.734, 4.734, 7.651], "face": "(10-11)", "cells_in_the_ending": 1, "outer_planes_before_relaxing": "Mg, Bi at 0.7 Å, Ca at 1.1 Å, Bi at 1.4 Å", "on_the_relaxed_bare_face": "each element's outermost atom lies at a depth of 0.0 Å for Mg, 0.3 Å for Bi and 0.9 Å for Ca", "hse06_gap_eV": 0.5, "r2scan_rvv10_gap_without_spin_orbit_coupling_eV": 1.05, "spin_orbit_coupling_included": true, "bare_ionisation_energy_eV": 3.24, "bare_electron_affinity_eV": 2.73}, "film": {"formula": "Pd4S", "space_group": "P-42_1c", "lattice_lengths_A": [5.136, 5.136, 5.599], "face": "(110)", "cells_in_the_ending": 1, "outer_planes_before_relaxing": "Pd₂, Pd₂ at 0.6 Å, Pd₂ at 1.7 Å, S₂ at 2.1 Å", "on_the_relaxed_bare_face": "each element's outermost atom lies at a depth of 0.0 Å for Pd and 1.7 Å for S", "note": "The lattice lengths are the unstrained crystal's, and the bare levels the strained film's.", "bare_work_function_eV": 4.81}, "fit": "2 cells of Pd₄S(110) on 2 of CaMg₂Bi₂(10-11), with [1-1-1] along [2-1-1-3], in 82.2 Å² and 150 atoms; the film is strained by +3.2% and −2.1% in the plane and −0.4% along its normal", "values": {"electron_barrier_eV": null, "hole_barrier_eV": null, "work_of_separation_J_per_m2": 2.15, "shortest_distance_across_A": 2.56, "interface_dipole_eV": null}, "standard_errors": {"electron_barrier_eV": null, "hole_barrier_eV": null, "interface_dipole_eV": null}, "definitions": {"electron_barrier_eV": "The substrate's conduction edge less the Fermi level.", "hole_barrier_eV": "The Fermi level less the substrate's valence edge.", "work_of_separation_J_per_m2": "The energy to part the interface into two relaxed slabs, with the film still strained.", "shortest_distance_across_A": "The shortest distance between an atom of the substrate and one of the film.", "interface_dipole_eV": "How far joining raises the film's levels against the substrate's, from where a common vacuum level puts them.", "standard_errors": "Rough allowances for tied endings, a field in a slab, charge in r²SCAN's bands or a semimetal's gap on the k-mesh. They aren't statistical, and leave out the method's own error."}, "search": ["the learned potential PET-MAD, with D3's dispersion, relaxed 32 placings of 2 pairs of endings, and has a work of separation of 2.17 J/m² for this one", "CaMg₂Bi₂ ends, before relaxing and in one cell of its face, in Mg, Bi at 0.7 Å, Ca at 1.1 Å, Bi at 1.4 Å", "Pd₄S ends, before relaxing and in one cell of its face, in Pd₂, Pd₂ at 0.6 Å, Pd₂ at 1.7 Å, S₂ at 2.1 Å"], "other_endings": null, "bonding": "shortest distance across 2.56 Å (Pd–Mg, the film's atom first); contacts within 1.17 times their covalent radii and 0.7 Å of both atoms' shortest: Pd–Mg 12.2 per nm² at 2.56–3.05 Å, Pd–Bi 13.4 per nm² at 2.67–3.09 Å, Pd–Ca 8.5 per nm² at 2.75–3.23 Å", "structure": {"cell_A": [[2.367, 8.68, 0.0], [-9.468, 0.0, 0.0], [0.0, 0.0, 51.2]], "symbols": "Mg Bi Ca Bi Mg Mg Bi Ca Bi Mg Mg Bi Ca Bi Mg Mg Bi Ca Bi Mg Mg Bi Ca Bi Mg Mg Bi Ca Bi Mg Mg Bi Ca Bi Mg Mg Bi Ca Bi Mg Mg Bi Ca Bi Mg Mg Bi Ca Bi Mg Mg Bi Ca Bi Mg Mg Bi Ca Bi Mg Mg Bi Ca Bi Mg Mg Bi Ca Bi Mg Pd Pd S S Pd Pd Pd Pd Pd Pd Pd Pd S S Pd Pd Pd Pd Pd Pd Pd Pd S S Pd Pd Pd Pd Pd Pd Pd Pd S S Pd Pd Pd Pd Pd Pd Pd Pd S S Pd Pd Pd Pd Pd Pd Pd Pd S S Pd Pd Pd Pd Pd Pd Pd Pd S S Pd Pd Pd Pd Pd Pd Pd Pd S S Pd Pd Pd Pd Pd Pd", "substrate_atoms": 70, "positions_from_the_learned_potential_A": [[-4.74, 2.02, 6.79], [-2.37, 3.54, 7.1], [-4.74, 5.81, 7.66], [-2.37, 8.03, 7.73], [-2.37, 0.82, 8.61], [-2.37, 3.85, 10.02], [-4.74, 5.39, 10.84], [-2.37, 7.7, 11.08], [-2.37, 1.27, 11.49], [-4.73, 2.79, 12.23], [-4.73, 5.82, 13.7], [-2.37, 7.34, 14.44], [-2.37, 0.93, 14.77], [-4.73, 3.21, 15.1], [-2.37, 4.73, 15.84], [-2.37, 7.76, 17.32], [-2.37, 0.6, 18.05], [-4.73, 2.87, 18.39], [-2.37, 5.14, 18.72], [-4.73, 6.67, 19.45], [-2.37, 1.01, 20.93], [-4.73, 2.53, 21.67], [-2.37, 4.81, 22.0], [-4.73, 7.08, 22.33], [-2.37, 8.6, 23.07], [-4.73, 2.95, 24.55], [-2.37, 4.47, 25.28], [-4.72, 6.75, 25.59], [-4.66, 0.34, 25.9], [-2.33, 1.89, 26.76], [-2.59, 4.79, 28.23], [-4.88, 6.54, 28.85], [-2.45, 8.45, 29.06], [-2.51, 2.1, 29.8], [-4.77, 4.09, 30.42], [-0.01, 2.02, 6.79], [-7.11, 3.54, 7.1], [-0.0, 5.81, 7.66], [-7.11, 8.03, 7.73], [-7.11, 0.82, 8.61], [-7.1, 3.85, 10.02], [-0.0, 5.39, 10.84], [-7.1, 7.7, 11.08], [-7.1, 1.27, 11.49], [0.0, 2.79, 12.23], [-0.0, 5.82, 13.7], [-7.1, 7.34, 14.44], [-7.1, 0.93, 14.77], [-0.0, 3.21, 15.1], [-7.1, 4.73, 15.84], [-7.1, 7.76, 17.32], [-7.1, 0.6, 18.05], [0.0, 2.87, 18.39], [-7.1, 5.14, 18.72], [0.0, 6.67, 19.45], [-7.1, 1.01, 20.93], [0.0, 2.53, 21.67], [-7.1, 4.81, 22.0], [-0.0, 7.08, 22.33], [-7.1, 8.6, 23.07], [-0.0, 2.95, 24.55], [-7.1, 4.47, 25.28], [-0.01, 6.72, 25.59], [-0.04, 0.31, 25.99], [-7.11, 1.77, 26.4], [-7.08, 4.91, 28.16], [-0.16, 6.3, 28.92], [2.08, 8.24, 30.02], [-6.87, 2.09, 29.23], [0.18, 3.58, 29.79], [-3.38, 2.11, 44.41], [-1.03, 0.33, 44.37], [-5.73, 2.65, 44.08], [-1.04, 2.66, 44.1], [0.12, 4.67, 43.78], [-8.02, 2.22, 43.75], [-3.06, 0.08, 42.55], [-2.45, 3.94, 42.59], [-0.69, 1.74, 41.98], [-4.84, 2.27, 41.96], [-0.28, 4.26, 40.96], [-7.51, 2.41, 40.89], [-2.85, 4.84, 40.47], [-4.01, 0.5, 40.49], [-2.76, 2.45, 40.1], [0.87, 8.62, 40.01], [-0.08, 2.3, 38.98], [0.45, 6.06, 38.98], [-7.25, 3.88, 38.39], [-1.86, 4.47, 38.39], [-3.26, 2.11, 37.35], [-0.99, 0.28, 37.28], [-5.78, 2.67, 36.87], [-1.04, 2.67, 36.88], [0.19, 4.62, 36.48], [-7.99, 2.11, 36.4], [-0.72, 8.65, 35.32], [-2.32, 3.94, 35.3], [-0.83, 1.59, 34.8], [-4.58, 2.29, 34.87], [0.22, 3.85, 33.79], [-7.06, 1.89, 33.84], [-2.95, 5.04, 33.12], [-3.71, 0.63, 33.16], [-2.76, 2.73, 32.82], [0.81, 8.43, 32.84], [-0.38, 2.0, 31.71], [0.73, 5.83, 31.59], [-7.36, 3.35, 31.57], [-1.83, 4.7, 30.92], [-6.93, 6.45, 44.41], [-4.59, 4.67, 44.37], [0.19, 6.99, 44.08], [-4.59, 7.0, 44.1], [-5.8, 0.33, 43.78], [-2.1, 6.56, 43.75], [-6.61, 4.42, 42.55], [-6.01, 8.28, 42.59], [-4.24, 6.08, 41.98], [1.07, 6.61, 41.96], [-3.83, 8.6, 40.96], [-1.59, 6.75, 40.89], [-8.77, 0.5, 40.47], [-7.56, 4.84, 40.49], [-6.31, 6.79, 40.1], [-5.05, 4.28, 40.01], [-3.63, 6.64, 38.98], [-5.47, 1.72, 38.98], [-1.33, 8.22, 38.39], [-7.77, 0.13, 38.39], [-6.81, 6.45, 37.35], [-4.54, 4.62, 37.28], [0.14, 7.01, 36.87], [-4.6, 7.01, 36.88], [-5.73, 0.28, 36.48], [-2.08, 6.45, 36.4], [-6.62, 4.33, 35.38], [-5.88, 8.26, 35.31], [-4.3, 5.99, 34.8], [1.31, 6.63, 34.86], [-3.26, 8.23, 33.66], [-1.17, 6.22, 33.8], [-8.81, 0.55, 33.26], [-7.38, 5.01, 33.26], [-6.27, 6.94, 32.75], [-5.17, 4.2, 32.95], [-3.9, 6.46, 31.47], [-4.97, 1.62, 31.44], [-1.37, 7.63, 31.46], [-7.38, 0.35, 31.39]], "relaxed_positions_A": [[-4.74, 2.02, 6.79], [-2.37, 3.54, 7.1], [-4.74, 5.81, 7.66], [-2.37, 8.03, 7.73], [-2.37, 0.82, 8.61], [-2.37, 3.85, 10.02], [-4.74, 5.39, 10.84], [-2.37, 7.7, 11.08], [-2.37, 1.27, 11.49], [-4.73, 2.79, 12.23], [-4.73, 5.82, 13.7], [-2.37, 7.34, 14.44], [-2.37, 0.93, 14.77], [-4.73, 3.21, 15.1], [-2.37, 4.73, 15.84], [-2.37, 7.76, 17.32], [-2.37, 0.6, 18.05], [-4.73, 2.87, 18.39], [-2.37, 5.14, 18.72], [-4.73, 6.67, 19.45], [-2.37, 1.01, 20.93], [-4.73, 2.53, 21.67], [-2.37, 4.81, 22.0], [-4.73, 7.08, 22.33], [-2.37, 8.6, 23.07], [-4.73, 2.95, 24.55], [-2.37, 4.47, 25.28], [-4.72, 6.76, 25.61], [-4.67, 0.33, 25.88], [-2.34, 1.88, 26.74], [-2.61, 4.85, 28.25], [-4.89, 6.64, 28.92], [-2.39, 8.48, 29.01], [-2.51, 2.12, 29.84], [-4.78, 4.13, 30.43], [-0.01, 2.02, 6.79], [-7.11, 3.54, 7.1], [-0.0, 5.81, 7.66], [-7.11, 8.03, 7.73], [-7.11, 0.82, 8.61], [-7.1, 3.85, 10.02], [-0.0, 5.39, 10.84], [-7.1, 7.7, 11.08], [-7.1, 1.27, 11.49], [0.0, 2.79, 12.23], [0.0, 5.82, 13.7], [-7.1, 7.34, 14.44], [-7.1, 0.93, 14.77], [0.0, 3.21, 15.1], [-7.1, 4.73, 15.84], [-7.1, 7.76, 17.32], [-7.1, 0.6, 18.05], [0.0, 2.87, 18.39], [-7.1, 5.14, 18.72], [0.0, 6.67, 19.45], [-7.1, 1.01, 20.93], [0.0, 2.53, 21.67], [-7.1, 4.81, 22.0], [0.0, 7.08, 22.33], [-7.1, 8.6, 23.07], [0.0, 2.95, 24.55], [-7.1, 4.47, 25.28], [-0.01, 6.72, 25.59], [-0.04, 0.3, 26.0], [-7.1, 1.76, 26.44], [-7.05, 4.92, 28.19], [-0.15, 6.3, 28.91], [2.02, 8.24, 30.06], [-6.82, 2.09, 29.26], [0.2, 3.58, 29.77], [-3.33, 2.09, 44.4], [-0.99, 0.31, 44.37], [-5.68, 2.63, 44.08], [-1.0, 2.64, 44.1], [0.16, 4.65, 43.77], [-7.98, 2.19, 43.75], [-3.02, 0.06, 42.55], [-2.41, 3.92, 42.59], [-0.65, 1.72, 41.98], [-4.8, 2.25, 41.96], [-0.24, 4.24, 40.96], [-7.47, 2.38, 40.88], [-2.81, 4.81, 40.47], [-3.97, 0.48, 40.48], [-2.72, 2.43, 40.1], [0.91, 8.6, 40.0], [-0.04, 2.28, 38.98], [0.49, 6.03, 38.98], [-7.21, 3.86, 38.38], [-1.81, 4.45, 38.39], [-3.22, 2.09, 37.35], [-0.95, 0.26, 37.27], [-5.74, 2.65, 36.86], [-1.0, 2.65, 36.88], [0.23, 4.6, 36.47], [-7.95, 2.08, 36.4], [-0.67, 8.65, 35.35], [-2.34, 3.91, 35.3], [-0.78, 1.61, 34.79], [-4.58, 2.23, 34.83], [0.18, 3.88, 33.72], [-7.1, 1.92, 33.78], [-2.93, 4.99, 33.16], [-3.75, 0.62, 33.19], [-2.69, 2.69, 32.77], [0.8, 8.47, 32.87], [-0.29, 1.96, 31.69], [0.71, 5.86, 31.6], [-7.33, 3.43, 31.51], [-1.82, 4.69, 30.89], [-6.88, 6.43, 44.4], [-4.54, 4.65, 44.37], [0.23, 6.97, 44.08], [-4.55, 6.98, 44.1], [-5.76, 0.31, 43.77], [-2.06, 6.53, 43.75], [-6.57, 4.4, 42.55], [-5.96, 8.26, 42.59], [-4.2, 6.06, 41.98], [1.11, 6.59, 41.96], [-3.79, 8.58, 40.96], [-1.55, 6.72, 40.88], [-8.73, 0.47, 40.47], [-7.52, 4.82, 40.48], [-6.27, 6.77, 40.1], [-5.01, 4.26, 40.0], [-3.59, 6.62, 38.98], [-5.43, 1.69, 38.98], [-1.29, 8.2, 38.38], [-7.73, 0.11, 38.39], [-6.77, 6.43, 37.35], [-4.5, 4.6, 37.27], [0.18, 6.99, 36.86], [-4.55, 6.99, 36.88], [-5.68, 0.26, 36.47], [-2.03, 6.42, 36.4], [-6.58, 4.32, 35.39], [-5.92, 8.25, 35.35], [-4.3, 5.98, 34.81], [1.31, 6.59, 34.83], [-3.3, 8.23, 33.67], [-1.19, 6.27, 33.78], [-8.8, 0.49, 33.27], [-7.36, 4.98, 33.26], [-6.24, 6.91, 32.74], [-5.14, 4.16, 32.99], [-3.86, 6.43, 31.52], [-4.94, 1.62, 31.42], [-1.37, 7.64, 31.42], [-7.38, 0.31, 31.34]], "largest_force_eV_per_A": 0.041}, "notes_on_the_results": {"warnings": ["The comparison with measurements had no search of the whole zone, and took every spin–orbit shift from r²SCAN, so it doesn't test how the edges of CaMg₂Bi₂ are found here."], "why_null": "Values of electron_barrier_eV, hole_barrier_eV, interface_dipole_eV and other_endings that aren't known to be sound are left out."}, "run_times": ["structure search with the learned potential PET-MAD and D3 (150 atoms): 212 s on 16 vCPUs (Intel Xeon).", "r²SCAN+rVV10 potentials and edges of a bulk crystal in our DFT code (5 atoms): 5 s on 16 vCPUs (AMD EPYC).", "HSE06 band edges of a bulk crystal in our DFT code (5 atoms): 15 s on 16 vCPUs (AMD EPYC).", "r²SCAN+rVV10 relaxation of a slab in our DFT code, 5 runs (70 to 150 atoms): 101 to 492 s each on 16 vCPUs (Intel Xeon).", "r²SCAN+rVV10 single point of a slab in our DFT code, 2 runs (150 atoms): 425 to 473 s each on 60 vCPUs (Intel Xeon).", "r²SCAN+rVV10 single point of a slab in our DFT code, 3 runs (70 to 80 atoms): 156 to 291 s each on 16 vCPUs (Intel Xeon).", "HSE06 band edges of CaMg₂Bi₂, at listed points and over the zone, in our DFT code (5 atoms): 13 s on 16 vCPUs (AMD EPYC).", "HSE06 band edges of CaMg₂Bi₂ over the zone, without and with spin–orbit coupling, each started from r²SCAN, in our DFT code (5 atoms): 109 s on 16 vCPUs (Intel Xeon)."]}